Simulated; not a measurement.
{"formula": "CaGd2B10O19", "space_group": "C2", "property": "Bader charges", "method": {"name": "r²SCAN, with Bader's analysis of the density", "program": "our DFT code", "known_error": "In our tests on over 100 crystals, our DFT code's and VASP's mean charges of an element differed by 0.01 e in the median, and by about 0.3 e at most, in perchlorates, where our DFT code's match a calculation with all the electrons."}, "notes": ["Sites are numbered by element in the order of the structure's list, and are given only where an element's atoms differ by 0.05 e or more.", "A Bader charge is not an oxidation state: in a salt it's usually smaller, and in an alloy it also counts how the atoms share the space.", "Our own script averages the atoms' charges, and gives any maximum of the density on a bond between two like atoms of a non-metal or metalloid to those atoms.", "The remaining notes are on the crystal's structure and ground state.", "The gap in r²SCAN is typically 20 to 30% too narrow, by our tests.", "r²SCAN can choose the wrong magnetic order, or give one to a crystal that really has none."], "caution": "The crystal's structure or ground state is in some doubt; see the notes after the results.", "values": {"mean_charges_e": {"Ca": 1.65, "Gd": 2.29, "B": 2.43, "O": -1.61}, "charges_of_unlike_sites_e": {"O1": -1.6, "O2": -1.61, "O3": -1.62, "O4": -1.61, "O5": -1.61, "O6": -1.63, "O7": -1.63, "O8": -1.61, "O9": -1.54, "O10": -1.61}, "mean_basin_volumes_Å3": {"Ca": 11.5, "Gd": 14.6, "B": 1.3, "O": 13.6}}, "structure": {"cell": {"a": 10.861, "b": 6.496, "c": 8.965, "beta": 91.96}, "sites": [["Ca", "2a", 0, 0.0066, 0], ["Gd", "4c", 0.1578, 0.1796, 0.643], ["B", "4c", 0.0433, 0.5103, 0.343], ["B", "4c", 0.0731, 0.8805, 0.3751], ["B", "4c", 0.1104, 0.7491, 0.7715], ["B", "4c", 0.1776, 0.203, 0.296], ["B", "4c", 0.2325, 0.2111, 0.026], ["O", "2b", 0, 0.9539, 0.5], ["O", "4c", 0.0097, 0.898, 0.7557], ["O", "4c", 0.0744, 0.3089, 0.3751], ["O", "4c", 0.0698, 0.5406, 0.7195], ["O", "4c", 0.1199, 0.6655, 0.3878], ["O", "4c", 0.1464, 0.1911, 0.1372], ["O", "4c", 0.1459, 0.7409, 0.9308], ["O", "4c", 0.1857, 0.0018, 0.3697], ["O", "4c", 0.1904, 0.1914, 0.8843], ["O", "4c", 0.211, 0.8217, 0.6809]], "relaxed_in": "r²SCAN", "starting_structure": "a guess, made by putting other elements into another crystal's structure, and relaxing or resizing it with learned potentials"}, "ground_state": {"method": "r²SCAN", "program": "our DFT code", "energy_above_hull_meV_per_atom": 0, "magnetic_order": "ferromagnetic", "kind_of_order_is_decided_in_this_method": false}, "notes_on_the_results": {"notes": ["The remaining notes are on the crystal's structure and ground state.", "The magnetic order is undecided, since the lowest states are too close to rank with confidence."]}, "run_times": {"this_property": ["Our DFT code, r²SCAN single point with Bader charges (32 atoms, 144 k-points, spin-polarised): 3.5 min on 16 vCPUs (Intel Xeon)."]}}